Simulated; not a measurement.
{"series": "Adsorption of H2S and the thiols, RSH, on bare α-MoO₃(010)", "what_changes": "the group R", "about": "These values are gathered from the members' own records, and the series may have further members that aren't given here. A pair of members is compared in the methods that have both. The methods disagree on it if two put it in opposite orders, each by more than any stated margin, and it's otherwise too close to tell if one is within that margin. Signs are counted likewise. A percentage is null where the mean size is within the margin. Agreement between methods doesn't show that they're right.", "quantities": [{"quantity": "adsorption energy, in eV", "methods_and_checks": ["Plane-wave PAW DFT, with one adsorbate in a periodic slab's cell. A learned potential proposed the poses, r²SCAN+rVV10 relaxed the best, and the other functionals took its lowest structure, which they relaxed again on metals and left as it was elsewhere, so another form may be lower in them. Each value is for the lowest structure found in which the adsorbate stays whole, counted from the clean slab and the free adsorbate, and is negative for binding. A member that reacted in every start, or in effect in its lowest structure, is missing. Reactions weren't searched for and no barrier was calculated, so a member with no remark on a lower product may be only metastable too. Members can also differ in their cell, as each one's coverage shows, and unlike surfaces in their slab's thickness and in how fully they're ended."], "members": [{"member": "H2S", "note": "0.8 per nm²; no bond to the surface; its class is unchecked against measurements", "r²SCAN+rVV10": -0.24, "rev-vdW-DF2": -0.19, "RPBE-D3": -0.19, "HSE06-D3": -0.24, "ωB97M-V": -0.22}, {"member": "MeSH", "note": "0.8 per nm²; no bond to the surface; its class is unchecked against measurements; its own record has a doubt", "r²SCAN+rVV10": -0.34, "rev-vdW-DF2": -0.3, "RPBE-D3": -0.3, "HSE06-D3": -0.32}, {"member": "EtSH", "note": "0.8 per nm²; no bond to the surface; its class is unchecked against measurements; its own record has a doubt", "r²SCAN+rVV10": -0.27, "rev-vdW-DF2": -0.26, "RPBE-D3": -0.28, "HSE06-D3": -0.24}, {"member": "BuSH", "note": "0.8 per nm²; no bond to the surface; its class is unchecked against measurements; its own record has a doubt", "r²SCAN+rVV10": -0.47, "rev-vdW-DF2": -0.41, "RPBE-D3": -0.42, "HSE06-D3": -0.46}, {"member": "HexSH", "note": "0.8 per nm²; no bond to the surface; its class is unchecked against measurements; its own record has a doubt", "r²SCAN+rVV10": -0.56, "rev-vdW-DF2": -0.49, "RPBE-D3": -0.51, "HSE06-D3": -0.57}, {"member": "PhSH", "note": "0.8 per nm²; no bond to the surface; its class is unchecked against measurements; its own record has a doubt", "r²SCAN+rVV10": -0.51, "rev-vdW-DF2": -0.49, "RPBE-D3": -0.48, "HSE06-D3": -0.49}], "agreement": {"margin": 0.05, "all methods": {"on_each_member's_sign": {"agree": 6, "disagree": 0}, "on_each_pair's_order": {"agree": 11, "disagree": 0, "too_close_to_tell": 4}}, "rev-vdW-DF2 against r²SCAN+rVV10": {"on_each_member's_sign": {"agree": 6, "disagree": 0}, "on_each_pair's_order": {"agree": 11, "disagree": 0, "too_close_to_tell": 4}, "mean_difference": 0.0417, "mean_absolute_difference_as_percent_of_the_mean_size": 10.5, "mean_absolute_difference_in_changes_between_members_as_percent_of_their_mean_size": 17.6}, "RPBE-D3 against r²SCAN+rVV10": {"on_each_member's_sign": {"agree": 6, "disagree": 0}, "on_each_pair's_order": {"agree": 11, "disagree": 0, "too_close_to_tell": 4}, "mean_difference": 0.035, "mean_absolute_difference_as_percent_of_the_mean_size": 9.6, "mean_absolute_difference_in_changes_between_members_as_percent_of_their_mean_size": 15.1}, "HSE06-D3 against r²SCAN+rVV10": {"on_each_member's_sign": {"agree": 6, "disagree": 0}, "on_each_pair's_order": {"agree": 12, "disagree": 0, "too_close_to_tell": 3}, "mean_difference": 0.0117, "mean_absolute_difference_as_percent_of_the_mean_size": 3.8, "mean_absolute_difference_in_changes_between_members_as_percent_of_their_mean_size": 11.0}}}]}